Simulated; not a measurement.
{"formula": "V12Si3As", "space_group": "Pmmm", "property": "plasma frequency and Fermi velocity", "method": {"name": "r²SCAN", "program": "The DFT code and BoltzTraP2 26.3.1", "known_error": "In our tests on 28 metals, its plasma frequencies missed the measured ones by 13% in the median and were mostly too high, most of all in the magnets Fe and FeSn, at 1.7 and 2.6 times the measured."}, "notes": ["BoltzTraP2 interpolated the bands from 8831 irreducible k-points. The sums over the Fermi surface are at 300 K, without spin–orbit coupling. The plasma frequency is Drude's, unscreened. All electrons are taken to have one mean free path λ, which isn't calculated. Correlations that make electrons heavier are left out.", "These are the figures of the magnetic order that is given, and can change much with that order."], "caution": "The crystal's structure or ground state is in some doubt; see the notes after the results.", "structure": {"cell": {"a": 4.688, "b": 4.688, "c": 9.36}, "sites": [["V", "2i", 0.251, 0, 0], ["V", "2j", 0.2433, 0, 0.5], ["V", "2r", 0, 0.5, 0.1254], ["V", "2r", 0, 0.5, 0.372], ["V", "4v", 0.5, 0.2462, 0.2473], ["Si", "1f", 0.5, 0.5, 0], ["Si", "2q", 0, 0, 0.2498], ["As", "1h", 0.5, 0.5, 0.5]], "relaxed_in": "r²SCAN", "starting_structure": "a guess, made by putting other elements into another crystal's structure, and relaxing or resizing it with learned potentials"}, "values": {"plasma_frequency_eV": 2.88, "rms_fermi_velocity_1e5_m_per_s": 1.87, "resistivity_times_mean_free_path_1e-16_ohm_m2": 12.3, "lowest_plasma_frequency_eV": 2.84, "highest_plasma_frequency_eV": 2.91, "resistivity_times_mean_free_path_along_best_axis_1e-16_ohm_m2": 11.9, "resistivity_times_mean_free_path_along_worst_axis_1e-16_ohm_m2": 12.6, "spin_polarisation_of_current_percent": -15}, "ground_state": {"method": "r²SCAN", "program": "dft", "energy_above_hull_meV_per_atom": 1, "magnetic_order": "ferromagnetic", "kind_of_order_is_decided_in_this_method": false}, "notes_on_the_results": {"notes": ["The plasma frequency is 2.91 eV along c, 2.89 along b and 2.84 along a, with a root mean square of 2.88.", "The resistivity times λ is 11.9 × 10⁻¹⁶ Ω m² along b, 12.4 along a and 12.6 along c, with a harmonic mean of 12.3.", "The mean plasma frequency is 1.88 eV for the majority spin and 2.18 eV for the minority spin, which add in squares. In these sums the two spins have 0.40 and 0.76 states per eV and atom, with root-mean-square velocities of 2.07 and 1.75 × 10⁵ m/s. With one relaxation time, the current's spin polarisation is 15%, in favour of the minority spin.", "The remaining notes are on the crystal's structure and ground state.", "The magnetic order is undecided, since the lowest states are too close to rank with confidence. DFT often gives a metal weak moments that the real one lacks, so this one's may not be real."]}, "run_times": {"this_property": ["r²SCAN single point with band energies, 36 runs (16 atoms, 448 k-points, spin-polarised): from 22 s (bands at 80 k-points) to 1.8 min (bands at 490 k-points) on 16 vCPUs, summing to 32 min.", "BoltzTraP2, band interpolation and Boltzmann transport, 4 runs (16 atoms, 35 bands): from 7 s (452 irreducible k-points) to 16 s (1,160 irreducible k-points) on 4 vCPUs (AMD EPYC), summing to 39 s.", "BoltzTraP2, band interpolation and Boltzmann transport, 2 runs (16 atoms, 36 bands): 54 s (3,172 irreducible k-points) and 6.9 min (8,831 irreducible k-points) on 32 vCPUs (AMD EPYC).", "Together these used 13 vCPU-hours."]}}